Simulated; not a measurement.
{"property": "segregation of a dopant, solute or vacancy to a planar fault", "host": "GaN", "host_structure": "wurtzite", "fault": "I2 stacking fault on (0 0 0 1)", "guest": "Bi on a site of N, neutral", "series": ["Guests on sites of N at the I2 stacking fault on (0 0 0 1) in wurtzite GaN"], "definition": "A segregation energy is that of the cell with the guest at a site, less that with it at the reference, 12.6 Å from the fault's middle. A negative one means that the fault binds the guest. The record is for this charge alone, which needn't be the stable one.", "method": "r²SCAN, with plane waves and PAW, in a fixed periodic cell of 240 sites, in which the faults lie 26 Å apart and the guest 11.0 Å from its images. The learned potential PET-MAD, which knows no charge, relaxed 24 starts, with the guest or its neighbours pushed off each site. r²SCAN relaxed every atom, from each ideal site, shaken and without symmetry. The plane waves faded out smoothly about a cutoff of 510 eV, with Gaussian smearing of 0.01 eV, and energies are taken to zero width. The k-mesh was 2×2×1, shifted off Γ. The DFT code's search for lower electronic states ran on each final structure, and included magnetic ones. HSE06 and PBEsol repeated the main sites as single points on r²SCAN's structures, at 480 and 480 eV. The structures were scaled by 1.000 for PBEsol, which brings the pure host to that functional's own volume. There is no spin–orbit coupling, and no vibration or temperature. Neighbours are listed out to 2.37 Å, or to 1.22 times the nearest one's distance if that is more.", "known_errors": "No segregation energy has been checked against a measurement. Wider or longer cells moved ten guests' energies by 0.003 eV (3%) on average, and at most by 0.019. A search with about three times the starts, and harder shakes, changed one of 32 cases drawn at random by over 0.01 eV: an interstitial H, by 0.08. None of those guests had a lone pair.", "segregation_energy_on_the_site_nearest_the_fault's_middle_eV": {"r2SCAN": -0.129, "HSE06": -0.158, "PBEsol": -0.1}, "agreement": "The methods agree on the sign. They span 0.058, or 45% of their mean size.", "sites": [{"height_ang": -0.32, "segregation_energy_eV": {"r2SCAN": -0.129, "HSE06": -0.158, "PBEsol": -0.1}, "r2SCAN": {"without_the_guest": {"stacking": "cubic", "neighbours_ang": "3 Ga at 1.947, 1 Ga at 1.954", "bader_charge_e": -1.66}, "neighbours_ang": "3 Ga at 2.405, 1 Ga at 2.423", "move_off_the_site_ang": 0.05, "bader_charge_e": -0.72, "gap_on_a_mesh_that_misses_the_band_edges_eV": 1.99}}, {"height_ang": 2.27, "segregation_energy_eV": {"r2SCAN": -0.009, "HSE06": -0.023, "PBEsol": 0.006}, "r2SCAN": {"without_the_guest": {"stacking": "cubic", "neighbours_ang": "3 Ga at 1.947, 1 Ga at 1.954", "bader_charge_e": -1.66}, "neighbours_ang": "4 Ga at 2.407", "move_off_the_site_ang": 0.05, "bader_charge_e": -0.74, "gap_on_a_mesh_that_misses_the_band_edges_eV": 2.04}}, {"height_ang": -2.92, "segregation_energy_eV": {"r2SCAN": -0.091}, "r2SCAN": {"without_the_guest": {"stacking": "hexagonal", "neighbours_ang": "3 Ga at 1.946, 1 Ga at 1.952", "bader_charge_e": -1.66}, "neighbours_ang": "3 Ga at 2.407, 1 Ga at 2.426", "move_off_the_site_ang": 0.05, "bader_charge_e": -0.73, "gap_on_a_mesh_that_misses_the_band_edges_eV": 1.94}}, {"height_ang": 4.87, "segregation_energy_eV": {"r2SCAN": 0.029}, "r2SCAN": {"without_the_guest": {"stacking": "hexagonal", "neighbours_ang": "3 Ga at 1.946, 1 Ga at 1.952", "bader_charge_e": -1.67}, "neighbours_ang": "4 Ga at 2.410", "move_off_the_site_ang": 0.06, "bader_charge_e": -0.75, "gap_on_a_mesh_that_misses_the_band_edges_eV": 2.06}}, {"height_ang": -10.69, "segregation_energy_eV": {"r2SCAN": 0.0}, "r2SCAN": {"without_the_guest": {"stacking": "hexagonal", "neighbours_ang": "3 Ga at 1.946, 1 Ga at 1.952", "bader_charge_e": -1.67}, "neighbours_ang": "3 Ga at 2.411, 1 Ga at 2.420", "move_off_the_site_ang": 0.08, "bader_charge_e": -0.75, "gap_on_a_mesh_that_misses_the_band_edges_eV": 1.99}}, {"height_ang": 12.64, "role": "the reference", "stands_at_eV": 0.0, "r2SCAN": {"without_the_guest": {"stacking": "hexagonal", "neighbours_ang": "3 Ga at 1.946, 1 Ga at 1.952", "bader_charge_e": -1.67}, "neighbours_ang": "3 Ga at 2.411, 1 Ga at 2.421", "move_off_the_site_ang": 0.08, "bader_charge_e": -0.75, "gap_on_a_mesh_that_misses_the_band_edges_eV": 2.02}}], "change_in_the_fault's_energy_for_each_percent_of_those_sites_mJ_per_m2": {"about": "It's an estimate for dilute guests spread at random, with no segregation. One part sums the energies on the 4 atomic planes of N nearest the fault, and is uncertain by about 0.4, from the reference alone. The other is from the fault's own stress, as each per cent changes the lattice by +0.39%, taken as alike along all axes.", "r2SCAN": -2.1, "its_parts": {"from_the_sites": -3.6, "from_the_lattice": 1.5}}, "relaxation_volume_at_the_reference_from_the_cell's_pressure_r2SCAN_ang3": 26.6, "clean_fault_r2SCAN": {"energy_mJ_per_m2": 52.3, "expansion_along_the_normal_ang": 0.009, "volume_for_each_site_ang3": 11.38}, "perfect_crystal_r2SCAN": {"space_group": "P6_3mc (186)", "unstrained_cell_to_which_the_indices_refer": {"a_ang": 3.184, "b_ang": 3.184, "c_ang": 5.184, "alpha": 90.0, "beta": 90.0, "gamma": 120.0}, "bulk_modulus_at_fixed_shape_and_sites_GPa": 197, "unstrained_gap_eV": 2.37}, "structures_r2SCAN": {"about": "The atoms are those nearest the guest, in Å from it, with z along the fault's normal.", "cell_ang": [[9.551, -5.514, 0.0], [0.0, 11.029, 0.0], [-1.592, -0.919, 25.93]], "at_a_height_of_-0.32_ang": ["Bi 0.000 0.000 0.000", "Ga 1.946 1.124 0.857", "Ga 0.000 -2.247 0.857", "Ga -1.946 1.123 0.857", "Ga 0.000 0.000 -2.423", "N -1.670 -0.964 -2.678", "N 1.670 -0.964 -2.678", "N 0.000 1.928 -2.678", "N 1.649 -2.879 0.058", "N -1.669 2.868 0.058", "N 1.669 2.868 0.058", "N 3.318 0.011 0.058", "N -1.650 -2.879 0.058", "N -3.318 0.011 0.058", "N 1.667 0.962 2.780", "N 0.000 -1.926 2.780", "N -1.668 0.962 2.780"], "at_the_reference": ["Bi 0.000 0.000 0.000", "Ga -1.941 1.120 0.889", "Ga 0.000 -2.241 0.889", "Ga 1.941 1.121 0.889", "Ga 0.000 0.000 -2.421", "Ga 0.000 0.000 3.280", "N 1.669 0.964 -2.667", "N 0.000 -1.928 -2.667", "N -1.670 0.964 -2.667", "N 1.674 2.862 0.085", "N 3.316 0.019 0.085", "N -1.642 -2.881 0.085", "N 1.641 -2.881 0.085", "N -3.316 0.019 0.085", "N -1.675 2.862 0.085", "N -1.663 0.960 2.801", "N 0.000 -1.920 2.802", "N 1.663 0.960 2.802"]}, "run_times": ["r²SCAN relaxation of the perfect crystal, in the DFT code (4 atoms): 12 s on 8 vCPUs (AMD EPYC).", "r²SCAN relaxation of a fault, with single points of it and of the perfect crystal, in the DFT code (20 atoms): 42 s on 16 vCPUs (AMD EPYC).", "a search of a guest's sites and forms on the learned potential PET-MAD (240 atoms): 268 s on 16 vCPUs (Intel Xeon).", "r²SCAN runs of the wide cell without a guest, in the DFT code, 2 runs (240 atoms): 70 to 125 s each on 16 vCPUs (AMD EPYC, Intel Xeon).", "r²SCAN relaxation and single point of a guest at one site, in the DFT code, 6 runs (240 atoms): 804 to 1,512 s each on 16 vCPUs (Intel Xeon).", "HSE06 single points on r²SCAN's structures, in the DFT code (240 atoms): 5,600 s on 32 vCPUs (Intel Xeon).", "PBEsol search for the perfect crystal's volume, in the DFT code (4 atoms): 4 s on 8 vCPUs (AMD EPYC).", "PBEsol single points on r²SCAN's structures, in the DFT code, 3 runs (240 atoms): 342 to 411 s each on 16 vCPUs (AMD EPYC 9755, Intel Xeon 6975P-C, Intel Xeon Platinum 8488C)."]}